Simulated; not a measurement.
{"title": "Ordered monolayers of R–PO(OH)₂ (R = octyl) on bare Ru(10-10)", "method": "Plane-wave PAW DFT in VASP 6.6.1, at 0 K with no vibrations. rev-vdW-DF2 relaxed the structures, and r²SCAN+rVV10, optB88-vdW and BEEF-vdW are single points on those. The three vdW-DFs use VASP's recommended PAW datasets at 500 eV, and r²SCAN+rVV10 harder ones at 600 eV. The single points have real-space projectors, a dipole correction and on a metal a finer mesh of k-points than the relaxations. Smearing is Gaussian, of 0.15 eV on a metal and otherwise 0.03, and energies are extrapolated to none. At each density, rigid molecules with extended chains were packed from random starts, the learned potential PET-MAD-S with D3 relaxed and varied the best of those, and DFT relaxed the lowest few. The free molecule is the lowest of up to four conformers, with its chain extended. A second search on the potential began from the lowest arrangements of the heads and their protons that it had found with ethyl tails.", "known_errors": "This kind of calculation missed our marks against measured monolayers, each of which was compared at its measured density, or else at the one with the lowest energy per molecule. For 33 layers the change of work function was off by 0.5 to 0.6 eV (69 to 87%, by the functional), mostly too negative, which is about as poor as guessing one value. Only 8 of those were measured from a clean face, and there rev-vdW-DF2 was off by 0.4 eV (56%). The tilts of 22 were off by 23° (109%), mostly too large. The thicknesses of 13 were off by 18%, and the densities of 18 by 19%, both mostly too small. The energies are unchecked. A second, harder search of 55 random layers found a packing over 0.1 eV lower for 3 of them, by up to 0.3 eV (16%). It moved their changes of work function, which depend strongly on the packing, by about 0.14 eV (12%) on average, and by up to 1.6 eV. Finer k-points moved 16 layers' energies by at most 0.02 eV (0.3% on average). The layer is a perfect crystal with at most three molecules in its cell, on a flat face. So small a cell can space the heads unevenly, which overstates a layer's crowding. A real layer has disordered chains, domains and pinholes, and may rebuild the face, as thiolates do on Cu, Ag and Au by binding adatoms. The search started from the stated form of the head, with acidic protons free to move, so another form may be lower. No barrier to forming the layer, or to its falling apart, was calculated. The energies leave out the entropy that a gas loses on binding, and any solvent, so they don't by themselves say which density forms. ", "face": {"name": "bare Ru(10-10)", "made": "The slab was cut from the bulk crystal, with 8 atomic layers. The lowest 4 are held at the bulk's places. It keeps the lattice constants of r²SCAN+rVV10, and was relaxed again in each layer's own cell.", "caveat": "In r²SCAN+rVV10 this slab is slightly lower with weak magnetic moments, which are probably an artefact of the functional. The values here are with no spin."}, "molecule": {"formula": "C₈H₁₉O₃P", "smiles": "OP(=O)(O)CCCCCCCC", "R": "octyl"}, "equation": "R–PO(OH)₂ → RPO₃H* + ½ H₂", "notation": "* marks what is on the face, and a negative energy is downhill from the clean face and the gas. A tilt is from the face's normal, and the thickness runs from the clean face's highest atom to each molecule's highest, both other than H, and is averaged over the cell's molecules. The change of work function is that of the vacuum level over the face, against that under the slab.", "layers": [{"molecules_per_nm²": 4.36, "area_per_molecule_Å²": 22.9, "molecules_in_the_cell": 1, "k_points": "9×9", "energy_of_the_equation_per_molecule_eV": {"rev-vdW-DF2": -2.97, "r²SCAN+rVV10": -3.18, "optB88-vdW": -3.36, "BEEF-vdW": -2.49}, "energy_per_area_in_rev-vdW-DF2_eV_per_nm²": -13.0, "change_of_work_function_eV": {"rev-vdW-DF2": -1.57, "r²SCAN+rVV10": -1.49, "optB88-vdW": -1.53, "BEEF-vdW": -1.36}, "work_function_of_the_clean_slab_eV": {"rev-vdW-DF2": 5.04, "r²SCAN+rVV10": 4.83, "optB88-vdW": 5.05, "BEEF-vdW": 4.96}, "tilt_of_each_tail_degrees": [38], "thickness_Å": 11.4, "gauche_bonds_within_the_cell's_tails": 0, "each_molecule's_bonds_to_the_face_Å": ["O–Ru 2.07, O–Ru 2.10"], "packings_relaxed_with_the_potential": 239, "DFT's_other_packings_above_it_eV_per_molecule": [0.0, 0.1]}, {"molecules_per_nm²": 3.49, "area_per_molecule_Å²": 28.7, "molecules_in_the_cell": 2, "k_points": "5×7", "energy_of_the_equation_per_molecule_eV": {"rev-vdW-DF2": -2.89, "r²SCAN+rVV10": -3.11, "optB88-vdW": -3.27, "BEEF-vdW": -2.34}, "energy_per_area_in_rev-vdW-DF2_eV_per_nm²": -10.1, "change_of_work_function_eV": {"rev-vdW-DF2": -1.26, "r²SCAN+rVV10": -1.2, "optB88-vdW": -1.23, "BEEF-vdW": -1.09}, "work_function_of_the_clean_slab_eV": {"rev-vdW-DF2": 5.03, "r²SCAN+rVV10": 4.83, "optB88-vdW": 5.04, "BEEF-vdW": 4.95}, "tilt_of_each_tail_degrees": [54, 54], "thickness_Å": 9.3, "gauche_bonds_within_the_cell's_tails": 0, "each_molecule's_bonds_to_the_face_Å": ["O–Ru 2.08, O–Ru 2.11", "O–Ru 2.06, O–Ru 2.15"], "packings_relaxed_with_the_potential": 236, "DFT's_other_packings_above_it_eV_per_molecule": [0.13, 0.35]}], "between_the_densities": {"molecules_per_nm²_with_the_lowest_energy_per_molecule": {"rev-vdW-DF2": 4.36, "r²SCAN+rVV10": 4.36, "optB88-vdW": 4.36, "BEEF-vdW": 4.36}, "one_density_is_within_0.05_eV_of_the_lowest_in_every_method": true, "energy_of_each_added_molecule_eV": {"from 3.49 to 4.36 per nm²": {"rev-vdW-DF2": -3.3, "r²SCAN+rVV10": -3.4, "optB88-vdW": -3.7, "BEEF-vdW": -3.1}}, "note": "An added molecule's energy is a small difference between two layers, which magnifies their errors several times."}, "structure_of_one_layer": {"molecules_per_nm²": 4.36, "cell_Å": [[-2.697, 4.252, 0.0], [-2.697, -4.252, 0.0], [0.0, 0.0, 42.0]], "atoms_Å": ["Ru -2.70 -3.19 1.00 held", "Ru -1.35 -1.06 1.78 held", "Ru -4.05 1.06 3.34 held", "Ru -2.70 3.19 4.11 held", "Ru -2.70 1.06 5.72", "Ru -4.05 -1.06 6.51", "Ru -1.34 1.06 8.01", "Ru -2.70 -1.05 8.79", "Ru -2.70 1.06 1.00 held", "Ru -4.05 -1.06 1.78 held", "Ru -1.35 1.06 3.34 held", "Ru -2.70 -1.06 4.11 held", "Ru -2.70 -3.19 5.72", "Ru -1.35 -1.06 6.50", "Ru -4.05 1.07 8.02", "Ru -2.70 3.18 8.78", "O -5.31 -1.26 10.87", "P -4.08 -0.68 11.60", "O -2.76 -0.89 10.85", "O -4.28 0.87 11.93", "C -3.99 -1.44 13.23", "C -5.28 -1.35 14.05", "C -5.17 -2.08 15.39", "C -6.52 -2.24 16.09", "C -6.42 -2.96 17.44", "C -7.77 -3.20 18.10", "C -7.68 -3.90 19.46", "C -9.05 -4.14 20.10", "H -3.81 1.54 11.37", "H -3.14 -0.98 13.76", "H -3.72 -2.50 13.04", "H -6.11 -1.79 13.47", "H -5.54 -0.29 14.23", "H -4.46 -1.56 16.05", "H -4.74 -3.09 15.21", "H -7.20 -2.81 15.43", "H -6.98 -1.25 16.24", "H -5.90 -3.93 17.30", "H -5.77 -2.37 18.12", "H -8.30 -2.24 18.22", "H -8.41 -3.81 17.42", "H -7.05 -3.29 20.14", "H -7.15 -4.86 19.34", "H -8.96 -4.65 21.07", "H -9.69 -4.76 19.45", "H -9.58 -3.19 20.27"]}, "run_times": ["rev-vdW-DF2 relaxation of a molecule in VASP, with the learned potential PET-MAD-S choosing the steps, 4 runs (31 atoms): 406 to 775 s each on 32 vCPUs (AMD EPYC).", "single points of a molecule in VASP, in rev-vdW-DF2, optB88-vdW, BEEF-vdW (31 atoms): 419 s on 32 vCPUs (AMD EPYC).", "single points of a molecule in VASP, in r²SCAN+rVV10 (31 atoms): 472 s on 32 vCPUs (AMD EPYC).", "rev-vdW-DF2 relaxation of a molecule in VASP, with the learned potential PET-MAD-S choosing the steps (2 atoms): 160 s on 8 vCPUs (AMD EPYC).", "single points of a molecule in VASP, in rev-vdW-DF2, optB88-vdW, BEEF-vdW (2 atoms): 206 s on 8 vCPUs (AMD EPYC).", "single points of a molecule in VASP, in r²SCAN+rVV10 (2 atoms): 183 s on 8 vCPUs (AMD EPYC).", "search over packings with the learned potential PET-MAD-S and D3, 6 runs (28 to 46 atoms): 136 to 333 s each on 16 vCPUs (AMD EPYC, Intel Xeon).", "rev-vdW-DF2 relaxation in VASP, with the learned potential PET-MAD-S choosing the steps, 8 runs (16 to 46 atoms): 858 to 4,196 s each on 16 vCPUs (AMD EPYC, Intel Xeon).", "single points in VASP, in rev-vdW-DF2, optB88-vdW, BEEF-vdW, 3 runs (16 to 46 atoms): 4,316 to 15,067 s each on 16 vCPUs (AMD EPYC, Intel Xeon).", "single points in VASP, in r²SCAN+rVV10, 4 runs (16 to 100 atoms): 2,535 to 18,296 s each on 32 vCPUs (AMD EPYC, Intel Xeon).", "single points in VASP, in rev-vdW-DF2, with spin (46 atoms): 1,829 s on 16 vCPUs (AMD EPYC).", "search over packings with the learned potential PET-MAD-S and D3, 6 runs (64 to 100 atoms): 329 to 607 s each on 32 vCPUs (AMD EPYC, Intel Xeon).", "rev-vdW-DF2 relaxation in VASP, with the learned potential PET-MAD-S choosing the steps, 4 runs (100 atoms): 4,271 to 9,427 s each on 32 vCPUs (AMD EPYC, Intel Xeon).", "single points in VASP, in rev-vdW-DF2, optB88-vdW, BEEF-vdW (100 atoms): 10,127 s on 32 vCPUs (AMD EPYC).", "single points in VASP, in rev-vdW-DF2, with spin (100 atoms): 3,747 s on 32 vCPUs (Intel Xeon)."]}